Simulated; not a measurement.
{"formula": "ScPd2Pt5", "space_group": "I4/mmm", "property": "Bader charges", "method": {"name": "r²SCAN, with Bader's analysis of the density", "program": "our DFT code", "known_error": "In our tests on over 100 crystals, our DFT code's and VASP's mean charges of an element differed by 0.01 e in the median, and by about 0.3 e at most, in perchlorates, where our DFT code's match a calculation with all the electrons."}, "notes": ["Sites are numbered by element in the order of the structure's list, and are given only where an element's atoms differ by 0.05 e or more.", "A Bader charge is not an oxidation state: in a salt it's usually smaller, and in an alloy it also counts how the atoms share the space.", "Our own script averages the atoms' charges, and gives any maximum of the density on a bond between two like atoms of a non-metal or metalloid to those atoms.", "Electrons between the atoms, as in an electride, count as an atom's unless the density has a maximum there.", "The values leave out spin–orbit coupling."], "structure": {"cell": {"a": 3.947, "c": 15.871}, "sites": [["Sc", "2a", 0, 0, 0], ["Pd", "4e", 0, 0, 0.254], ["Pt", "2b", 0, 0, 0.5], ["Pt", "8g", 0, 0.5, 0.124]], "relaxed_in": "r²SCAN", "starting_structure": "a guess, made by putting other elements into another crystal's structure, and relaxing or resizing it with learned potentials"}, "values": {"mean_charges_e": {"Sc": 1.72, "Pd": 0.08, "Pt": -0.38}, "charges_of_unlike_sites_e": {"Pt1": -0.46, "Pt2": -0.36}, "mean_basin_volumes_Å3": {"Sc": 8.9, "Pd": 14.5, "Pt": 17.2}}, "ground_state": {"method": "r²SCAN", "program": "our DFT code", "energy_above_hull_meV_per_atom": 0, "magnetic_order": "none"}, "run_times": {"this_property": ["Our DFT code, r²SCAN single point with Bader charges (8 atoms, 800 k-points): 22 s on 4 vCPUs (AMD EPYC)."]}}